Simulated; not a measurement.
{"property": "how strain changes a point defect's energies", "host": "wurtzite AlN", "formula": "AlN", "defect": "Ca on a site of Al paired with Ti on a site of Al", "symbol": "Ca_Al–Ti_Al", "method": "Plane-wave PAW DFT, in a supercell of 300 sites with one k-point at Γ, Gaussian smearing of 0.01 eV and no symmetry, at 0 K and without vibrations, dispersion or spin–orbit coupling. Each charge starts from its own lowest site, structure and spin, which a search of many sites, rebonded shapes and random moves had found in r²SCAN and HSE06, without strain and with an older build. HSE06 relaxed the atoms to 0.005 eV/Å without strain, and to 0.01 at each strain of the series. DD-r²SCAN and r²SCAN each moved the atoms again, without strain. Each method has its own lattice and elastic constants, and its cutoff's middle is 510 eV in HSE06, 570 eV in DD-r²SCAN and 570 eV in r²SCAN. DD-r²SCAN is a dielectric-dependent global hybrid on r²SCAN, whose 23.6% of exact exchange is the inverse of r²SCAN's optical permittivity. G₀W₀ gives only the slope of the host's gap, on r²SCAN's orbitals and lattice and among 6×6×2 k-points, and warned that its gap or screening isn't converged. Each relaxed cell was searched for lower electronic states, with an open shell's net spin held. A strained one starts from the unstrained structure and magnetic order, so another form may come lower under strain. Dipoles come from the stress less the perfect supercell's, averaged over the defect's own symmetry. Charged formation energies have Kumagai and Oba's correction, with r²SCAN's static permittivity and its slope in the strain. Their dipoles take the band edge's own slope, in place of the program's estimated offset.", "known_error": "Against measurements, and as a share of their mean size, HSE06 missed the volumes of 12 dopants in Si, Ge, GaAs and diamond by 20% on average, the pressure shifts of 16 levels in Si, Ge, GaAs and InP by 19%, and the traceless dipoles of 6 defects in Si and diamond by 26%, with every clear sign right. Most of those levels' shifts are largely the band's own. No other host was checked, and so no oxide or nitride.", "definitions": "Strain and stress are positive in tension. The conventional cell's a lies along x and its b in the plane of x and y, and tensors are listed as xx, yy, zz, yz, xz and xy. The elastic dipole is minus the formation energy's slope in the strain, with the atoms' chemical potentials fixed. The relaxation volume is that energy's slope in the pressure, where 1 Å³ is 6.24 meV/GPa. It's the crystal's change of volume at a fixed number of sites. An atom's listed neighbours are only its nearest, and may leave out bonds that are over about a tenth longer. A charged defect's values depend on where its electrons go, and have the Fermi level tied to the valence band's top unless they name the conduction band. Where a strain splits either edge, dipoles and slopes take its mean, while the series takes the highest valence state and the lowest conduction one. Under biaxial strain the crystal is a film on the named plane with a free face, and under uniaxial stress a bar along the named direction with free sides, both by linear elasticity. Slopes are for the printed orientation under each equivalent plane or direction. The series takes at each sign the one that lowers the energy most, as if the defect could turn. Each charge is oriented and turned by itself, so the difference of two charges' printed slopes needn't be a level's. The values hold only for the printed form and its copies under the host's symmetry. Any form on an unlike site or along an unlike bond (basal instead of along c, or the reverse) wasn't strained, though it can lie close in energy and have slopes of the other sign.", "notes": ["By the search it can also take the charge -2 and +2, at which it wasn't strained."], "host_crystal": {"space_group": "P6_3mc", "a_b_c_Å": {"HSE06": [3.105, 3.105, 4.968], "DD-r²SCAN": [3.094, 3.094, 4.951], "r²SCAN": [3.107, 3.107, 4.979]}, "volume_per_atom_Å3": {"HSE06": 10.37, "DD-r²SCAN": 10.26, "r²SCAN": 10.41}, "bulk_modulus_GPa": {"HSE06": 212, "DD-r²SCAN": 220, "r²SCAN": 210}, "elastic_constants_in_HSE06_GPa": {"C11": 406, "C12": 140, "C13": 110, "C33": 381, "C44": 123, "C66": 133}, "band_gap_eV": {"HSE06": 5.62, "DD-r²SCAN": 6.79, "r²SCAN": 4.91}, "gap_under_pressure_meV_per_GPa": {"HSE06": 43.7, "DD-r²SCAN": 43.8, "r²SCAN": 42.1, "G₀W₀": 47.5}, "dipole_to_add_per_unit_charge_for_the_conduction_band_in_HSE06_eV": [12.2, 12.2, 4.4, 0.0, 0.0, 0.0]}, "states": [{"charge": 1, "net_spin_μB": 1, "structure_in_HSE06": {"point_group_within_0.04_Å": "1", "in_words": "One Ti has 4 N at 1.85 to 1.93 Å, and lies on a site of Al, which in the perfect crystal has 4 neighbours at a mean 1.89 Å. One Ca has 4 N at 2.16 to 2.27 Å and 4 Al at 3.03 to 3.13 Å, and lies 0.19 Å from a site of Al, which in the perfect crystal has 4 neighbours at a mean 1.89 Å. The host's other largest moves are N by 0.47 Å. The largest moments, in μB, are 0.64 on N.", "nearest_atoms_Å": ["Ti -0.84 0.44 1.31", "Ca 0.84 -0.44 -1.31", "N 0.74 -0.46 0.96", "N -2.42 -0.49 0.73", "N -0.85 0.44 3.24", "N -0.83 2.27 0.73", "N 0.72 -2.53 -1.83", "N -1.04 0.55 -1.80", "N 2.66 0.66 -1.90", "Al 0.72 -2.34 -3.67", "Al 2.34 0.47 -3.81", "Al -0.88 0.46 -3.65", "Al 3.97 -0.50 -1.14"]}, "Bader_charges_and_volumes_in_HSE06": "Ti +2.10 e and 7.9 Å³; Ca +1.44 e and 11.1 Å³; the perfect host's Al +2.48 e and 3.7 Å³; the perfect host's N -2.48 e and 17.0 Å³", "elastic_dipole_eV": {"HSE06": [18.1, 18.8, 20.8, -0.4, -1.1, 0.8], "DD-r²SCAN": [19.1, 19.8, 21.6, -0.4, -1.2, 0.9], "r²SCAN": [18.1, 19.1, 20.7, -0.3, -0.9, 1.0]}, "relaxation_volume_Å3": {"HSE06": 14.6, "DD-r²SCAN": 14.7, "r²SCAN": 14.8}, "relaxation_volume_with_the_Fermi_level_at_the_conduction_band_Å3": {"HSE06": 21.6, "DD-r²SCAN": 21.7, "r²SCAN": 21.6}, "slopes_of_the_formation_energy": {"meV_per_%_of_biaxial_strain": {"(0 0 1)": {"HSE06": -249, "DD-r²SCAN": -266, "r²SCAN": -257}}, "meV_per_%_of_strain_under_uniaxial_stress": {"[1 0 0]": {"HSE06": -84, "DD-r²SCAN": -90, "r²SCAN": -85}, "[1 1 0]": {"HSE06": -99, "DD-r²SCAN": -107, "r²SCAN": -107}, "[0 1 0]": {"HSE06": -82, "DD-r²SCAN": -88, "r²SCAN": -84}}}}, {"charge": 0, "net_spin_μB": 0, "structure_in_HSE06": {"point_group_within_0.1_Å": "m", "in_words": "One Ti has 4 N at 1.84 to 1.95 Å, and lies on a site of Al, which in the perfect crystal has 4 neighbours at a mean 1.89 Å. One Ca has 4 N at 2.18 to 2.23 Å, 9 Al at 3.11 to 3.17 Å and 1 Ti at 3.16 Å, and lies on a site of Al, which in the perfect crystal has 4 neighbours at a mean 1.89 Å. The host's other largest moves are N by 0.36 Å, N by 0.31 Å, N by 0.30 Å and N by 0.30 Å.", "nearest_atoms_Å": ["Ca 0.80 0.46 1.28", "Ti -0.80 -0.46 -1.28", "N -1.02 -0.59 0.54", "N -0.75 -2.30 -1.81", "N -2.37 0.50 -1.81", "N 0.84 0.49 -1.72", "N 2.61 -0.57 0.62", "N 0.81 2.55 0.62", "N 0.81 0.47 3.50", "Al 2.44 -0.47 -1.19", "Al 0.82 2.35 -1.19", "Al -0.76 -0.44 3.86", "Al 2.38 -0.44 3.85", "Al 0.81 2.28 3.85", "Al 2.41 -2.26 1.30", "Al -0.75 3.22 1.30", "Al 3.97 0.45 1.30", "Al 2.37 3.21 1.30"]}, "Bader_charges_and_volumes_in_HSE06": "Ti +2.09 e and 7.9 Å³; Ca +1.44 e and 11.1 Å³", "elastic_dipole_eV": {"HSE06": [22.7, 22.3, 14.1, 0.4, 0.6, 0.3], "DD-r²SCAN": [23.7, 23.4, 14.7, 0.4, 0.6, 0.3], "r²SCAN": [22.8, 22.4, 14.0, 0.3, 0.6, 0.3]}, "relaxation_volume_Å3": {"HSE06": 14.6, "DD-r²SCAN": 14.7, "r²SCAN": 14.8}, "slopes_of_the_formation_energy": {"meV_per_%_of_biaxial_strain": {"(0 0 1)": {"HSE06": -368, "DD-r²SCAN": -388, "r²SCAN": -374}}, "meV_per_%_of_strain_under_uniaxial_stress": {"[1 0 0], [1 1 0]": {"HSE06": -133, "DD-r²SCAN": -140, "r²SCAN": -136}, "[0 1 0]": {"HSE06": -126, "DD-r²SCAN": -134, "r²SCAN": -129}}}}, {"charge": -1, "net_spin_μB": 1, "structure_in_HSE06": {"point_group_within_0.04_Å": "m", "in_words": "One Ti has 4 N at 1.90 to 2.05 Å, and lies on a site of Al, which in the perfect crystal has 4 neighbours at a mean 1.89 Å. One Ca has 4 N at 2.18 to 2.26 Å, 5 Al at 3.05 to 3.14 Å and 1 Ti at 3.11 Å, and lies on a site of Al, which in the perfect crystal has 4 neighbours at a mean 1.89 Å. The host's other largest moves are N by 0.33 Å and N by 0.33 Å. The largest moments, in μB, are 0.82 on Ti.", "nearest_atoms_Å": ["Ca 0.00 -0.91 -1.26", "Ti 0.00 0.91 1.26", "N 0.00 -0.97 1.00", "N 1.66 1.90 0.68", "N -1.66 1.90 0.68", "N 0.00 0.93 3.31", "N 1.83 -1.93 -1.87", "N -1.83 -1.93 -1.87", "N 0.00 1.21 -1.81", "Al 1.61 -1.81 -3.69", "Al -1.61 -1.81 -3.69", "Al 0.00 0.98 -3.66", "Al 1.61 -3.61 -1.19", "Al -1.61 -3.61 -1.19"]}, "Bader_charges_and_volumes_in_HSE06": "Ti +1.82 e and 9.1 Å³; Ca +1.43 e and 11.0 Å³", "elastic_dipole_eV": {"HSE06": [30.2, 30.4, 11.2, -0.8, 0.0, 0.0], "DD-r²SCAN": [31.7, 31.9, 11.6, -0.9, 0.0, 0.0], "r²SCAN": [29.8, 30.0, 10.6, -0.8, 0.0, 0.0]}, "relaxation_volume_Å3": {"HSE06": 17.5, "DD-r²SCAN": 17.6, "r²SCAN": 17.3}, "relaxation_volume_with_the_Fermi_level_at_the_conduction_band_Å3": {"HSE06": 10.5, "DD-r²SCAN": 10.6, "r²SCAN": 10.6}, "slopes_of_the_formation_energy": {"meV_per_%_of_biaxial_strain": {"(0 0 1)": {"HSE06": -541, "DD-r²SCAN": -570, "r²SCAN": -540}}, "meV_per_%_of_strain_under_uniaxial_stress": {"[1 0 0]": {"HSE06": -191, "DD-r²SCAN": -202, "r²SCAN": -191}, "[1 1 0], [0 1 0]": {"HSE06": -193, "DD-r²SCAN": -203, "r²SCAN": -193}}}}], "levels": [{"transition": "(+1/0)", "notes": ["These charges' lowest forms are different centres, on unlike sites, along unlike axes or with their parts exchanged. So this level and its shifts hold only if the defect can move from one to the other."], "above_the_valence_band_eV": {"HSE06": 0.54, "DD-r²SCAN": 1.09, "r²SCAN": 0.13}, "growth_of_its_distance_from_the_valence_band_meV_per_GPa": {"HSE06": 0, "DD-r²SCAN": 0, "r²SCAN": 0}, "growth_of_its_distance_from_the_conduction_band_meV_per_GPa": {"HSE06": 44, "DD-r²SCAN": 44, "r²SCAN": 42}}, {"transition": "(0/-1)", "notes": ["These charges' lowest forms are different centres, on unlike sites, along unlike axes or with their parts exchanged. So this level and its shifts hold only if the defect can move from one to the other."], "above_the_valence_band_eV": {"HSE06": 4.2, "DD-r²SCAN": 4.63, "r²SCAN": 3.86}, "growth_of_its_distance_from_the_valence_band_meV_per_GPa": {"HSE06": 18, "DD-r²SCAN": 18, "r²SCAN": 16}, "growth_of_its_distance_from_the_conduction_band_meV_per_GPa": {"HSE06": 26, "DD-r²SCAN": 26, "r²SCAN": 27}}], "agreement_of_the_methods": "Each of the defect's volumes and slopes has 3 methods. Of the 18 that aren't close to zero, they agree on every sign, and their range is a median 5% of the largest size. They agree on the order of the charges' volumes.", "series_in_HSE06": {"hydrostatic_pressure": {"volume_change_%": [-1.5, 0.0, 1.5], "pressure_GPa": [3.27, 0.0, -3.08], "band_gap_eV": [5.761, 5.623, 5.485], "charge_+1": {"change_in_formation_energy_meV": [293, 0, -287], "the_same_at_the_conduction_band_meV": [432, 0, -424], "mean_distance_from_Ti_to_its_4_nearest_N_Å": [1.899, 1.906, 1.913], "mean_distance_from_Ca_to_its_4_nearest_N_Å": [2.192, 2.204, 2.215]}, "charge_0": {"change_in_formation_energy_meV": [293, 0, -287], "mean_distance_from_Ti_to_its_4_nearest_N_Å": [1.898, 1.905, 1.911], "mean_distance_from_Ca_to_its_4_nearest_N_Å": [2.195, 2.206, 2.218]}, "charge_-1": {"change_in_formation_energy_meV": [348, 0, -343], "mean_distance_from_Ti_to_its_4_nearest_N_Å": [1.988, 1.997, 2.005], "mean_distance_from_Ca_to_its_4_nearest_N_Å": [2.192, 2.203, 2.215]}, "(+1/0)_between_different_centres_above_the_valence_band_eV": [0.545, 0.545, 0.545], "(0/-1)_between_different_centres_above_the_valence_band_eV": [4.254, 4.199, 4.144]}, "biaxial_strain_on_(0 0 1)": {"strain_%": [-2.0, -1.0, 0.0, 1.0, 2.0], "stress_GPa": [-10.51, -5.05, 0.0, 4.65, 8.92], "volume_change_per_unit_strain": 1.42, "band_gap_eV": [6.014, 5.84, 5.623, 5.405, 5.189], "rise_of_the_valence_top_beyond_its_mean_slope_meV": [28, -2, 0, -4, -15], "charge_+1": {"change_in_formation_energy_meV": [490, 238, 0, -258, -531], "the_same_at_the_conduction_band_meV": [881, 456, 0, -475, -964], "mean_distance_from_Ti_to_its_4_nearest_N_Å": [1.888, 1.897, 1.906, 1.915, 1.924], "mean_distance_from_Ca_to_its_4_nearest_N_Å": [2.178, 2.19, 2.204, 2.217, 2.232]}, "charge_0": {"change_in_formation_energy_meV": [712, 363, 0, -372, -749], "mean_distance_from_Ti_to_its_4_nearest_N_Å": [1.887, 1.895, 1.905, 1.914, 1.924], "mean_distance_from_Ca_to_its_4_nearest_N_Å": [2.182, 2.193, 2.206, 2.22, 2.234]}, "charge_-1": {"change_in_formation_energy_meV": [1017, 536, 0, -543, -1086], "mean_distance_from_Ti_to_its_4_nearest_N_Å": [1.973, 1.984, 1.997, 2.01, 2.022], "mean_distance_from_Ca_to_its_4_nearest_N_Å": [2.18, 2.191, 2.203, 2.217, 2.231]}, "(+1/0)_between_different_centres_above_the_valence_band_eV": [0.767, 0.669, 0.545, 0.43, 0.327], "(0/-1)_between_different_centres_above_the_valence_band_eV": [4.503, 4.372, 4.199, 4.028, 3.862]}, "uniaxial_stress_along_[1 0 0]_unless_another_is_named": {"strain_%": [-1.0, 0.0, 1.0], "stress_GPa": [-3.53, 0.0, 3.35], "volume_change_per_unit_strain": 0.51, "band_gap_eV": [5.698, 5.623, 5.544], "charge_+1": {"direction": ["[0 1 0]", null, "[1 1 0]"], "change_in_formation_energy_meV": [76, 0, -106], "the_same_at_the_conduction_band_meV": [152, 0, -184], "mean_distance_from_Ti_to_its_4_nearest_N_Å": [1.903, 1.906, 1.91], "mean_distance_from_Ca_to_its_4_nearest_N_Å": [2.2, 2.204, 2.209]}, "charge_0": {"direction": ["[0 1 0]", null, "[1 0 0]"], "change_in_formation_energy_meV": [121, 0, -137], "mean_distance_from_Ti_to_its_4_nearest_N_Å": [1.901, 1.905, 1.908], "mean_distance_from_Ca_to_its_4_nearest_N_Å": [2.202, 2.206, 2.211]}, "charge_-1": {"direction": ["[1 0 0]", null, "[1 1 0]"], "change_in_formation_energy_meV": [186, 0, -198], "mean_distance_from_Ti_to_its_4_nearest_N_Å": [1.992, 1.997, 2.001], "mean_distance_from_Ca_to_its_4_nearest_N_Å": [2.199, 2.203, 2.208]}, "(+1/0)_between_different_centres_above_the_valence_band_eV": [0.589, 0.545, 0.513], "(0/-1)_between_different_centres_above_the_valence_band_eV": [4.264, 4.199, 4.138]}}, "run_times": ["HSE06 relaxation and search for lower states of the perfect supercell, in the DFT code (300 atoms): 30 s on one H100.", "HSE06 relaxation and search for lower states, in the DFT code, 3 runs (300 atoms): 33 to 46 s each on one H100.", "HSE06 relaxations and searches for lower states under strain of the perfect supercell, in the DFT code, 5 runs (300 atoms): 50 to 97 s each on one H200.", "HSE06 relaxations and searches for lower states under strain, in the DFT code, 3 runs (300 atoms): 203 to 319 s each on one H100.", "DD-r²SCAN relaxation and search for lower states of the perfect supercell, in the DFT code (300 atoms): 43 s on one H200.", "DD-r²SCAN relaxation and search for lower states, in the DFT code, 3 runs (300 atoms): 47 to 70 s each on one H100.", "r²SCAN relaxation and search for lower states of the perfect supercell, in the DFT code (300 atoms): 66 s on 16 vCPUs (AMD EPYC).", "r²SCAN relaxation and search for lower states, in the DFT code, 3 runs (300 atoms): 195 to 327 s each on 16 vCPUs (AMD EPYC 9755)."]}